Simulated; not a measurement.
{"property": "energy of slip along a plane", "host": "PdSi", "host_structure": "MnP-type", "slip": "slip by [1 0 0] on (0 1 0)", "series": ["The slip by [1 0 0] on (0 1 0) in MnP-type crystals", "Slip in MnP-type PdSi"], "definition": "It's the generalised stacking-fault energy: the excess over the perfect crystal, for each unit of area, as the crystal above a plane slips on that below. Its highest value is the unstable fault energy, and isn't a dislocation's Peierls barrier. On the straight path the atoms and the cell relax only along the normal. On the free path they also relax sideways, at right angles to the vector. No atom relaxes along the vector, and the plane keeps its smallest cell, so a lower route may exist. This slip was chosen for its wide gap and short vector, and needn't be one that the crystal uses. Where the plane has unlike gaps between its layers of atoms, the curve is for one of them, which the structure shows.", "method": "r²SCAN, with plane waves and PAW, in a leaning periodic cell of 48 atoms with no vacuum, and one slip plane in its 21 Å. The learned potential PET-MAD mapped 187 shifts, up to 1.9 Å to either side of the straight path. Its lowest route gave the free path's starts. The plane waves faded out smoothly about a cutoff of 390 eV, with Gaussian smearing of 0.2 eV, and energies are taken to zero width. It was relaxed on 6×6×2 k-points, and its energy is on 10×9×2. The DFT code's search for lower electronic states ran on each final structure, on the coarser mesh, and included magnetic ones. PBEsol, RPBE and LDA repeated the highest points as single points on r²SCAN's structures, at 360, 360 and 360 eV. The structures were scaled by 0.995 for PBEsol, 1.013 for RPBE and 0.988 for LDA, which brings the pure host to that functional's own volume. There is no spin–orbit coupling, and no vibration or temperature. Neighbours are listed out to 2.97 Å, or to 1.22 times the nearest one's distance if that is more.", "known_errors": "The energy of slip hasn't been checked against measurements. Cells half as long again moved six curves' tops by 0.3% on average. A search on a wider grid, with about four times the points, found no lower unbroken path for any of 20 curves drawn at random.", "geometry_r2SCAN": {"vector_in_the_printed_cells_ang": [-5.583, 0.0, 0.0], "its_length_ang": 5.583, "gap_between_the_atomic_planes_ang": 1.723}, "straight_path": {"highest_energy_mJ_per_m2": {"r2SCAN": 1270, "PBEsol": 1384, "RPBE": 1103, "LDA": 1471}, "agreement": "The methods agree on the sign. They span 368, or 28% of their mean size.", "its_share_of_the_vector": 0.31, "steepest_slope_r2SCAN_GPa": 13.61, "curve_r2SCAN": {"share_of_the_vector": [0.062, 0.125, 0.188, 0.25, 0.312, 0.375, 0.438, 0.5, 0.562, 0.625, 0.688, 0.75, 0.812, 0.875, 0.938], "energy_mJ_per_m2": [176, 522, 887, 1163, 1270, 1226, 1105, 987, 938, 975, 1064, 1129, 1030, 695, 237], "restoring_stress_GPa": [8.46, 10.69, 9.63, 5.7, 0.54, -2.67, -3.71, -2.61, -0.22, 1.96, 2.63, 0.21, -6.24, -11.94, -12.4], "expansion_along_the_normal_ang": [0.05, 0.14, 0.21, 0.26, 0.26, 0.26, 0.28, 0.32, 0.37, 0.4, 0.42, 0.41, 0.34, 0.21, 0.06], "shortest_distance_across_the_plane_ang": ["Si–Pd 2.42", "Si–Pd 2.45", "Si–Si 2.45", "Si–Si 2.41", "Si–Si 2.37", "Si–Si 2.35", "Si–Si 2.38", "Si–Si 2.44", "Si–Pd 2.45", "Pd–Si 2.42", "Si–Pd 2.42", "Si–Pd 2.44", "Si–Pd 2.42", "Si–Pd 2.39", "Pd–Si 2.42"]}, "at_the_highest_point_r2SCAN": {"on_the_coarser_mesh_mJ_per_m2": 1296, "nearest_inequivalent_atoms": [{"element": "Pd", "height_ang": -2.69, "neighbours_ang": "1 Si at 2.419, 1 Si at 2.440, 1 Si at 2.462, 1 Si at 2.532, 1 Si at 2.548, 1 Si at 2.588, 3 Pd at 2.884, 1 Pd at 2.935", "bader_charge_e": -0.64}, {"element": "Si", "height_ang": -2.59, "neighbours_ang": "1 Pd at 2.419, 1 Pd at 2.440, 1 Pd at 2.510, 1 Pd at 2.532, 1 Pd at 2.547, 1 Pd at 2.634, 1 Si at 2.652, 1 Si at 2.824", "bader_charge_e": 0.66}, {"element": "Si", "height_ang": -1.04, "neighbours_ang": "1 Si at 2.368, 1 Pd at 2.419, 1 Pd at 2.440, 1 Pd at 2.531, 1 Pd at 2.548, 1 Pd at 2.644, 1 Si at 2.652", "bader_charge_e": 0.45}, {"element": "Pd", "height_ang": -0.93, "neighbours_ang": "1 Si at 2.419, 1 Si at 2.440, 1 Si at 2.531, 1 Si at 2.547, 1 Si at 2.644, 2 Pd at 2.884, 1 Pd at 2.935", "bader_charge_e": -0.5}, {"element": "Pd", "height_ang": 1.04, "neighbours_ang": "1 Si at 2.419, 1 Si at 2.440, 1 Si at 2.531, 1 Si at 2.547, 1 Si at 2.644, 2 Pd at 2.884, 1 Pd at 2.935", "bader_charge_e": -0.5}, {"element": "Si", "height_ang": 1.15, "neighbours_ang": "1 Si at 2.368, 1 Pd at 2.419, 1 Pd at 2.440, 1 Pd at 2.531, 1 Pd at 2.548, 1 Pd at 2.644, 1 Si at 2.652", "bader_charge_e": 0.45}], "cell_ang": [[5.583, 0.0, 0.0], [0.0, 6.138, 0.0], [-1.745, 0.0, 20.939]], "atoms_ang": ["Pd 2.808 4.242 0.768", "Pd 0.016 4.965 0.768", "Si 3.774 0.442 0.771", "Si 0.982 2.627 0.771", "Pd -0.016 1.173 2.492", "Pd 2.775 1.896 2.492", "Si 4.601 3.511 2.485", "Si 1.809 5.696 2.485", "Pd 2.808 4.242 4.194", "Pd 0.016 4.965 4.194", "Si 3.774 0.442 4.229", "Si 0.982 2.627 4.229", "Pd -0.016 1.173 5.949", "Pd 2.775 1.896 5.949", "Si 4.601 3.511 5.909", "Si 1.809 5.696 5.909", "Pd 2.808 4.242 7.627", "Pd 0.016 4.965 7.627", "Si 3.774 0.442 7.736", "Si 0.982 2.627 7.736", "Pd -0.016 1.173 9.390", "Pd 2.775 1.896 9.390", "Si 4.601 3.511 9.282", "Si 1.809 5.696 9.282", "Pd 1.063 4.242 11.361", "Pd 3.855 4.965 11.361", "Si 2.029 0.442 11.469", "Si -0.763 2.627 11.469", "Pd 3.822 1.173 13.124", "Pd 1.030 1.896 13.124", "Si 2.856 3.511 13.016", "Si 0.065 5.696 13.016", "Pd 1.063 4.242 14.802", "Pd 3.855 4.965 14.802", "Si 2.029 0.442 14.842", "Si -0.763 2.627 14.842", "Pd 3.822 1.173 16.557", "Pd 1.030 1.896 16.557", "Si 2.856 3.511 16.522", "Si 0.065 5.696 16.522", "Pd 1.063 4.242 18.259", "Pd 3.855 4.965 18.259", "Si 2.029 0.442 18.266", "Si -0.763 2.627 18.266", "Pd 3.822 1.173 19.983", "Pd 1.030 1.896 19.983", "Si 2.856 3.511 19.980", "Si 0.065 5.696 19.980"]}}, "free_path": "It leapt 2.1 Å sideways between two points, past a ridge that wasn't calculated, so it gives no barrier.", "perfect_crystal_r2SCAN": {"space_group": "Pnma (62)", "unstrained_cell_to_which_the_indices_refer": {"a_ang": 5.583, "b_ang": 3.446, "c_ang": 6.138, "alpha": 90.0, "beta": 90.0, "gamma": 90.0}, "bulk_modulus_at_fixed_shape_and_sites_GPa": 174, "atoms": [{"element": "Pd", "neighbours_ang": "1 Si at 2.437, 2 Si at 2.466, 1 Si at 2.529, 2 Si at 2.592, 2 Pd at 2.884, 2 Pd at 2.911", "bader_charge_e": -0.62}, {"element": "Si", "neighbours_ang": "1 Pd at 2.437, 2 Pd at 2.466, 1 Pd at 2.529, 2 Pd at 2.592, 2 Si at 2.758", "bader_charge_e": 0.62}]}, "run_times": ["r²SCAN relaxation of the perfect crystal, in the DFT code (8 atoms): 95 s on 8 vCPUs (AMD EPYC).", "a search of paths of slip on the learned potential PET-MAD (32 atoms): 36 s on 16 vCPUs (AMD EPYC).", "r²SCAN single points of the perfect crystal, in the DFT code (48 atoms): 138 s on 8 vCPUs (AMD EPYC).", "r²SCAN relaxations and single points along a slip, in the DFT code, 31 runs (48 atoms): 157 to 754 s each on 16 vCPUs (AMD EPYC).", "PBEsol search for the perfect crystal's volume, in the DFT code (8 atoms): 25 s on 8 vCPUs (AMD EPYC).", "PBEsol single points on r²SCAN's structures, in the DFT code (48 atoms): 178 s on 16 vCPUs (AMD EPYC).", "RPBE search for the perfect crystal's volume, in the DFT code (8 atoms): 33 s on 8 vCPUs (AMD EPYC).", "RPBE single points on r²SCAN's structures, in the DFT code (48 atoms): 310 s on 16 vCPUs (AMD EPYC).", "LDA search for the perfect crystal's volume, in the DFT code (8 atoms): 24 s on 8 vCPUs (AMD EPYC).", "LDA single points on r²SCAN's structures, in the DFT code (48 atoms): 155 s on 16 vCPUs (AMD EPYC)."]}